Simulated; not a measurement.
{"formula": "Sr3MgGe2O8", "space_group": "C2/c", "property": "elastic stiffness", "method": {"name": "r²SCAN, from the stresses under strains of about 1% with the atoms relaxed, at 0 K", "program": "dft", "known_error": "In our tests of r²SCAN on semiconductors and insulators without moments, the bulk modulus was typically 6% from the measured one (167 crystals), and the shear modulus 4%, mostly too high (57)."}, "notes": ["The constants are the independent ones, in Voigt's notation, with x along a and y in the plane of a and b.", "The first three moduli are a polycrystal's, as Hill's means of Reuss's and Voigt's bounds, and they give the sound speeds and the Debye temperature. The hydrostatic bulk modulus is a single crystal's, in the limit of zero pressure. The minimum conductivity is Cahill's estimate of what vibrations alone would carry in the same solid fully disordered, at high temperature, and isn't the crystal's.", "An elastically stable crystal can still have unstable vibrations.", "The remaining notes are on the crystal's structure and ground state.", "The gap in r²SCAN is typically 20 to 30% too narrow, by our tests."], "structure": {"cell": {"a": 9.614, "b": 5.608, "c": 14.072, "beta": 90.97}, "sites": [["Sr", "4e", 0, 0.0624, 0.25], ["Sr", "8f", 0.1732, 0.4804, 0.5846], ["Mg", "4a", 0, 0, 0], ["Ge", "8f", 0.1592, 0.4819, 0.8616], ["O", "8f", 0.0609, 0.2234, 0.8812], ["O", "8f", 0.0748, 0.2878, 0.4259], ["O", "8f", 0.1784, 0.4051, 0.2484], ["O", "8f", 0.1826, 0.0507, 0.075]], "relaxed_in": "r²SCAN", "starting_structure": "a guess, made by putting other elements into another crystal's structure, and relaxing or resizing it with learned potentials"}, "values": {"bulk_modulus_GPa": 97.4, "shear_modulus_GPa": 54.7, "young_modulus_GPa": 138, "poisson_ratio": 0.26, "elastically_stable": true, "elastic_constants_GPa": {"C11": 145, "C12": 78.0, "C13": 37.9, "C22": 191, "C23": 54.1, "C33": 214, "C44": 50.0, "C55": 44.6, "C66": 61.9, "C15": 3.3, "C25": 11.2, "C35": 3.6, "C46": 8.6}, "density_g_per_cm3": 4.91, "hydrostatic_bulk_modulus_GPa": 95.9, "bulk_modulus_bounds_GPa": [95.9, 99.0], "shear_modulus_bounds_GPa": [52.6, 56.7], "universal_anisotropy_index": 0.42, "bulk_over_shear_modulus": 1.78, "young_moduli_along_x_y_z_GPa": [112, 142, 197], "linear_compressibilities_along_x_y_z_per_TPa": [4.74, 2.46, 3.23], "longitudinal_sound_speed_km_per_s": 5.89, "transverse_sound_speed_km_per_s": 3.34, "mean_sound_speed_km_per_s": 3.71, "debye_temperature_K": 463, "minimum_lattice_thermal_conductivity_W_per_m_K": 1.2}, "ground_state": {"method": "r²SCAN", "program": "dft", "energy_above_hull_meV_per_atom": 1, "magnetic_order": "none"}, "run_times": {"this_property": ["r²SCAN relaxation in a fixed cell for the elastic constants, 9 runs (28 atoms, 42 k-points): from 13 s (2 steps) to 37 s (5 steps) on 16 vCPUs (Intel Xeon), summing to 3.7 min."]}}